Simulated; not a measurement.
{"property": "ideal shear strength", "host": "Mo5Si3", "host_structure": "W5Si3-type", "load": "shear on (1 1 0) along [1 -1 1]", "series": ["Ideal strengths of W5Si3-type Mo5Si3", "The ideal strength of W5Si3-type crystals in shear on (1 1 0) along [1 -1 1]"], "definition": "The crystal's (1 1 0) planes, whose normal is z, are sheared evenly towards [1 -1 1], which is x, with its atoms and the other five stresses relaxed. The ideal strength is the first peak of the true stress against the engineering strain, along a path that keeps the cell's periodicity and the symmetry that the load leaves. It is an upper bound for a crystal with no defects, and real ones usually fail far below it.", "method": "r²SCAN, PBEsol and RPBE each relaxed the crystal and followed its own path, in VASP 6.6.1 (a patched build), in a cell of 16 atoms with 375 k-points and Methfessel–Paxton smearing of 0.2 eV. All values are from plane waves to 600 eV and the PAW datasets Mo_sv_GW and Si. Stresses were corrected for the basis's Pulay stress. An optimiser of ours relaxed whatever the load's symmetry leaves free, until what was left should change the stress by about 1% or 0.02 GPa, though a point, even the peak, can be some 6% high where the crystal is about to give way. The highest point was then nudged, within that symmetry, and relaxed again more tightly. A fall of under 2% or 0.12 GPa isn't counted as a peak. The peak is the highest calculated point, so its strain can be off by half a step, and its stress can be about 2% low. The runs had no spin, and at the highest stress a start from parallel moments found no lower state. r²SCAN's path was tested near its highest stress, and further back if it was unstable there. The test took the phonons by finite displacements (Phonopy), at Γ alone, and long waves in every direction from the elastic constants under that stress. It misses instabilities at other wavevectors, and any that has healed by that strain. Wavevectors are in the conventional cell's reciprocal vectors. There is no spin–orbit coupling, zero-point motion or temperature.", "known_errors": "On the cases calculated so far, the main method missed its check against published measurements, most of them taken from abstracts or at second hand: a crystal's lowest limit in shear differed from the stress at an indenter's first pop-in by 38% (1.9 GPa) at the median of 22 crystals, and was the higher in 12, and the order was right in 83% of the pairs whose measurements differ by over 30%. In a sample of cases, a finer k-mesh with less smearing moved most peaks by under 1%, but several metals' by up to 7%. Where a curve pauses, the mesh can also decide whether that pause counts as the first peak, and so change the value severalfold. Single points in a second code, our DFT code, on the same structures gave most peak stresses within 2%, and all over 1 GPa within 6%. A metal's first slope is less certain than its peak. ", "peak_stress_GPa": {"r2SCAN": 19.4, "PBEsol": 19.5, "RPBE": 17.4}, "agreement": "The methods span 2.1 GPa, or 11% of their mean size.", "strain_at_the_peak_percent": {"r2SCAN": 24.5, "PBEsol": 23.3, "RPBE": 23.4}, "how_the_path_ends": {"r2SCAN, PBEsol and RPBE": "The stress passes through a smooth peak."}, "earlier_instability": "In r²SCAN no tested phonon or long wave is clearly unstable at a strain of 21.0%, where the stress is 97% of its highest.", "peak_stress_over_modulus_under_this_load_r2SCAN": 0.143, "unstrained_crystal": {"space_group": "I4/mcm (140)", "conventional_cell_to_which_the_indices_refer": {"r2SCAN": {"a_ang": 9.641, "c_ang": 4.894}, "PBEsol": {"a_ang": 9.608, "c_ang": 4.872}, "RPBE": {"a_ang": 9.722, "c_ang": 4.941}}, "modulus_under_this_load_from_the_elastic_constants_r2SCAN_GPa": 135, "the_same_from_a_parabola_through_the_path's_first_three_points_r2SCAN_GPa": 136, "structure_r2SCAN": {"cell_ang": [[-5.59, -4.606, 0.0], [7.243, 0.0, 0.0], [-0.827, 2.303, 6.818]], "atoms_ang": ["Mo -2.795 -2.303 3.409", "Mo 3.622 0.000 3.409", "Mo -0.944 -0.339 2.051", "Mo 1.771 -1.964 4.766", "Mo 4.486 1.610 5.815", "Mo -3.659 -3.914 1.003", "Mo -1.104 -2.996 1.003", "Mo 1.931 0.693 5.815", "Mo 1.771 -1.964 2.051", "Mo -0.944 -0.339 4.766", "Si 0.413 -1.152 0.000", "Si 1.240 -3.455 0.000", "Si -3.208 -1.152 5.688", "Si 4.035 -1.152 1.129", "Si 1.063 0.381 3.409", "Si -0.236 -2.685 3.409"]}}, "path_r2SCAN": {"columns": ["strain_percent", "stress_GPa", "energy_meV_per_atom", "volume_change_percent", "strain_along_z_percent", "the_Mo–Si_bond_that_stretches_most_ang"], "rows": ["0.0 | 0.0 | 0.0 | 0.0 | 0.0 | 2.528", "1.4 | 1.89 | 1.2 | 0.0 | 0.0 | 2.541", "3.5 | 4.68 | 7.3 | 0.1 | 0.1 | 2.563", "7.0 | 9.03 | 28.7 | 0.3 | 0.4 | 2.605", "10.5 | 12.8 | 62.5 | 0.7 | 0.8 | 2.653", "14.0 | 15.5 | 106.3 | 1.2 | 1.5 | 2.71", "17.5 | 17.4 | 157.0 | 1.9 | 2.2 | 2.779", "21.0 | 18.8 | 212.5 | 2.7 | 3.1 | 2.872", "24.5 | 19.4 | 271.6 | 3.6 | 4.3 | 3.026", "26.2 | 19.0 | 301.6 | 4.0 | 5.0 | 3.148"]}, "tests_of_stability_r2SCAN": {"columns": ["strain_percent", "lowest_phonon", "stiffness_of_the_softest_long_wave_GPa"], "rows": ["21.0 | 2.20 THz at Γ | 30.7"]}, "path_PBEsol_strain_percent_and_stress_GPa": "0.0 0.0; 1.4 1.91; 3.5 4.73; 7.0 9.12; 10.5 12.9; 14.0 15.7; 17.5 17.7; 21.0 19.0; 23.3 19.5; 24.5 19.4; 25.4 19.1", "path_RPBE_strain_percent_and_stress_GPa": "0.0 0.0; 1.4 1.73; 3.5 4.26; 7.0 8.22; 10.5 11.6; 14.0 14.1; 17.5 15.8; 21.0 17.0; 23.4 17.4; 24.5 17.4; 25.4 17.2; 26.2 16.0", "at_the_highest_stress_r2SCAN": {"space_group": "P-1 (2)", "stresses_xx_yy_zz_yz_xz_xy_GPa_tension_positive": [-0.01, -0.01, 0.0, 0.0, 19.4, 0.0], "bonds_in_the_cell_with_their_lengths_unstrained_and_here_ang": ["2 Mo–Si: 2.53 to 3.03", "2 Mo–Si: 2.59 to 3.08", "2 Mo–Si: 2.58 to 2.92", "2 Mo–Si: 2.59 to 2.91", "2 Mo–Si: 2.59 to 2.88", "2 Mo–Mo: 3.02 to 3.34", "2 Mo–Mo: 2.86 to 3.16", "31 more sets", "2 Mo–Mo: 3.02 to 2.85", "2 Mo–Mo: 3.02 to 2.83", "2 Mo–Si: 2.80 to 2.62"], "structure": {"cell_ang": [[-5.704, -4.538, 0.0], [7.298, 0.0, 0.0], [0.873, 2.298, 7.113]], "atoms_ang": ["Mo -2.021 -2.247 3.567", "Mo 4.488 0.007 3.546", "Mo -0.313 -0.283 2.246", "Mo 2.780 -1.957 4.867", "Mo 5.859 1.659 6.019", "Mo -3.391 -3.899 1.093", "Mo -0.957 -2.954 1.022", "Mo 3.425 0.714 6.091", "Mo 2.329 -1.921 2.178", "Mo 0.139 -0.319 4.935", "Si 0.352 -1.131 -0.044", "Si 1.243 -3.407 0.044", "Si -2.016 -1.118 5.852", "Si 4.483 -1.122 1.260", "Si 1.967 0.398 3.578", "Si 0.500 -2.638 3.535"]}}, "run_times": ["r²SCAN relaxation of the crystal, in VASP (16 atoms): 2,034 s on 32 vCPUs (AMD EPYC).", "r²SCAN relaxations along the path, in VASP, 9 runs (16 atoms): 1,332 to 16,379 s each on 32 vCPUs (AMD EPYC, Intel Xeon).", "r²SCAN single point at the peak, and a trial of moments, in VASP (16 atoms): 3,357 s on 32 vCPUs (AMD EPYC).", "r²SCAN phonons and stiffness of the unstrained crystal, in VASP (32 atoms): 9,907 s on 32 vCPUs (AMD EPYC).", "r²SCAN phonons and stiffness of the strained crystal, in VASP (16 atoms): 29,145 s on 32 vCPUs (AMD EPYC).", "PBEsol relaxation of the crystal, in VASP (16 atoms): 328 s on 32 vCPUs (Intel Xeon).", "PBEsol relaxations along the path, in VASP, 9 runs (16 atoms): 1,246 to 7,205 s each on 32 vCPUs (AMD EPYC).", "RPBE relaxation of the crystal, in VASP (16 atoms): 290 s on 32 vCPUs (AMD EPYC).", "RPBE relaxations along the path, in VASP, 7 runs (16 atoms): 1,261 to 6,421 s each on 32 vCPUs (AMD EPYC, Intel Xeon)."]}